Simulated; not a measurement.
{"material": "Fm-3m YN(100) on F-43m Li₂AgSb(100)", "family": "junctions of semiconductors and insulators", "design": {"substrate": "Li2AgSb", "film": "YN", "fit": 1}, "method": "One abrupt interface between two stoichiometric slabs in vacuum, at 0 K, with the film strained to the substrate. Indices are on the axes of each space group's standard setting. Each crystal was relaxed beforehand in r²SCAN+rVV10 in VASP. The learned potential PET-MAD ranked its faces and endings, and with D3 chose the arrangement, and but for magnetic metals and some other magnets set the film's thinning and inner displacements and each slab's far face, which DFT holds as they are. r²SCAN+rVV10 in our DFT code (PAW, 480 eV, dipole correction) relaxed up to 6 Å on each side of the interface, and the same atoms of each slab alone, for up to three pairs of endings. The values are those of the pair with the highest work of separation less the cost of its two cuts, which is the potential's less what the bare slabs gain in DFT. Band edges are those of the unstrained bulk crystals in HSE06, plus any spin–orbit shift from r²SCAN in VASP, lined up by the atoms' potentials in each slab's middle, and followed to the interface along any field there.", "check_against_measurements": {"summary": "The valence offsets were compared with published measurements on 103 pairs, whatever face was measured, and the conduction offsets on 40, many of them derived from measured gaps. They were 0.91 and 0.93 eV off (root mean square). Half of the valence offsets were within 0.38 eV, but 19 missed by over 1 eV, and the worst by 3.9 eV. Sorted afterwards, those with a face that is said to be made neutral by a partly filled plane, or with a warning of a field, did no better than predicting no change, and those with a gap of over 6 eV were about 1.2 eV off. The work and the dipole are unchecked. About a fifth of the library was added after this comparison: most of its magnets, ordered alloys and semimetals, every crystal of over 24 atoms, and those with Pr, Nd or a noble gas.", "properties": {"valence offset": {"bar": "missed, with a mean error in a change of 0.92 eV, against a bar of 0.35 and 1.76 for predicting no change", "least_change_taken_as_resolved": "0.95 eV"}, "conduction offset": {"bar": "missed, with a mean error in a change of 0.70 eV, against a bar of 0.35 and 1.42 for predicting no change", "least_change_taken_as_resolved": "0.95 eV"}}}, "known_limit": "Our DFT code often warns that a k-mesh, which is shifted off Γ, lacks the crystal's symmetry. For 107 bulk crystals with that warning, the HSE06 gaps were within 0.1 eV of VASP's. Its effect on the slabs is untested.", "warnings": ["Nothing tests how far the two crystals would react in time, or whether this interface could be grown. Other faces, endings or oxygen contents can give very different values."], "caution": "Some of these results are doubtful; see the notes after them.", "substrate": {"formula": "Li2AgSb", "space_group": "F-43m", "lattice_lengths_A": [6.583, 6.583, 6.583], "face": "(100)", "cells_in_the_ending": 2, "outer_planes_before_relaxing": "LiAg, Li₂Sb₂ at 1.6 Å", "on_the_relaxed_bare_face": "each element's outermost atom lies at a depth of 0.0 Å for Li, 0.5 Å for Ag and 1.3 Å for Sb", "hse06_gap_eV": 0.67, "r2scan_rvv10_gap_without_spin_orbit_coupling_eV": 0.7, "spin_orbit_coupling_included": true, "bare_ionisation_energy_eV": 2.88, "bare_electron_affinity_eV": 2.22}, "film": {"formula": "YN", "space_group": "Fm-3m", "lattice_lengths_A": [4.887, 4.887, 4.887], "face": "(100)", "cells_in_the_ending": 1, "outer_planes_before_relaxing": "YN, YN at 2.4 Å", "on_the_relaxed_bare_face": "each element's outermost atom lies at a depth of 0.0 Å for Y and 0.1 Å for N", "note": "The lattice lengths are the unstrained crystal's, and the bare levels the strained film's.", "hse06_gap_eV": 1.06, "r2scan_rvv10_gap_without_spin_orbit_coupling_eV": 0.55, "spin_orbit_coupling_included": true, "bare_ionisation_energy_eV": 3.21, "bare_electron_affinity_eV": 2.14}, "fit": "4 cells of YN(100) on 2 of Li₂AgSb(100), with [01-1] along [001], in 43.3 Å² and 136 atoms; the film is strained by −4.7% and −4.7% in the plane and +2.1% along its normal", "values": {"valence_offset_eV": -0.8, "conduction_offset_eV": -0.4, "work_of_separation_J_per_m2": 1.14, "shortest_distance_across_A": 1.98, "interface_dipole_eV": -0.48, "alignment": "staggered (type II), with the lower conduction edge in YN and the higher valence edge in Li₂AgSb"}, "standard_errors": {}, "definitions": {"valence_offset_eV": "The film's valence edge less the substrate's.", "conduction_offset_eV": "The film's conduction edge less the substrate's.", "work_of_separation_J_per_m2": "The energy to part the interface into two relaxed slabs, with the film still strained.", "shortest_distance_across_A": "The shortest distance between an atom of the substrate and one of the film.", "interface_dipole_eV": "How far joining raises the film's levels against the substrate's, from where a common vacuum level puts them."}, "search": ["the learned potential PET-MAD, with D3's dispersion, relaxed 32 placings, and has a work of separation of 1.26 J/m² for this one", "Li₂AgSb(100) is made neutral by a partly filled outer plane, and ends, before relaxing and in 2 cells of its face, in LiAg, Li₂Sb₂ at 1.6 Å", "YN ends, before relaxing and in one cell of its face, in YN, YN at 2.4 Å"], "other_endings": [], "bonding": "shortest distance across 1.98 Å (N–Li, the film's atom first); contacts within 1.17 times their covalent radii and 0.7 Å of both atoms' shortest: N–Li 2.3 per nm² at 1.98 Å, N–Ag 2.3 per nm² at 2.29 Å, Y–Sb 4.6 per nm² at 3.39 Å", "structure": {"cell_A": [[4.655, 4.655, 0.0], [-4.655, 4.655, 0.0], [0.0, 0.0, 60.48]], "symbols": "Li Ag Li Sb Li Sb Li Ag Li Ag Li Sb Li Sb Li Ag Li Ag Li Sb Li Sb Li Ag Li Ag Li Sb Li Sb Li Ag Li Ag Li Sb Li Sb Li Ag Li Ag Li Sb Li Sb Li Li Ag Ag Li Sb Li Sb Li Ag Y N Y N Y N Y N Y N Y N Y N Y N Y N Y N Y N Y N Y N Y N Y N Y N Y N Y N Y N Y N Y N Y N Y N Y N Y N Y N Y N Y N Y N Y N Y N Y N Y N Y N Y N Y N Y N Y N Y N Y N", "substrate_atoms": 56, "positions_from_the_learned_potential_A": [[-2.33, 2.34, 6.72], [-0.0, 4.67, 7.26], [-2.54, 4.82, 8.26], [-0.05, 7.2, 8.02], [2.54, 4.49, 8.26], [0.05, 2.13, 8.02], [-0.0, 0.01, 9.93], [2.33, 2.33, 9.88], [0.0, 4.66, 9.83], [-2.33, 2.33, 9.68], [-0.04, 2.35, 11.43], [2.32, 4.68, 11.45], [0.04, 6.97, 11.43], [-2.32, 4.64, 11.45], [-2.33, 2.33, 13.07], [0.0, 4.65, 13.07], [2.33, 2.33, 13.07], [0.0, 0.0, 13.07], [-2.33, 4.65, 14.71], [0.0, 6.98, 14.71], [2.33, 4.65, 14.71], [0.0, 2.33, 14.71], [0.0, 0.0, 16.36], [2.33, 2.33, 16.36], [0.0, 4.65, 16.36], [-2.33, 2.33, 16.36], [0.0, 2.33, 18.0], [2.33, 4.65, 18.0], [0.0, 6.98, 18.0], [-2.33, 4.65, 18.0], [-2.33, 2.33, 19.65], [0.0, 4.65, 19.65], [2.33, 2.33, 19.65], [0.0, 0.0, 19.65], [-2.33, 4.65, 21.29], [0.0, 6.98, 21.29], [2.33, 4.65, 21.29], [0.0, 2.33, 21.29], [0.0, 0.0, 22.94], [2.33, 2.33, 22.94], [0.0, 4.65, 22.94], [-2.33, 2.33, 22.94], [-0.05, 2.39, 24.59], [2.29, 4.67, 24.55], [0.05, 6.92, 24.6], [-2.29, 4.64, 24.55], [2.32, 6.97, 26.3], [2.32, 2.33, 26.06], [0.01, 4.65, 26.34], [-4.65, 4.66, 26.04], [-2.51, 4.77, 27.64], [-0.17, 7.07, 27.9], [2.52, 4.52, 27.65], [0.15, 2.22, 27.91], [-0.01, 4.65, 29.24], [2.32, 6.99, 29.05], [-0.02, 4.66, 53.76], [2.31, 4.66, 53.69], [-2.35, 4.66, 51.3], [-0.02, 4.66, 51.31], [-0.02, 4.66, 48.79], [-0.02, 2.33, 48.79], [2.31, 4.66, 46.3], [-0.02, 4.66, 46.3], [-0.02, 4.66, 43.81], [-0.02, 6.99, 43.81], [-2.35, 4.66, 41.31], [-0.02, 4.66, 41.31], [-0.02, 4.66, 38.82], [-0.02, 2.33, 38.82], [-2.35, 4.66, 36.32], [-0.02, 4.66, 36.33], [-0.02, 4.66, 33.8], [-0.01, 6.98, 33.86], [-2.37, 4.68, 31.39], [-0.02, 4.66, 31.27], [2.31, 6.98, 53.76], [-0.02, 2.33, 53.69], [-0.02, 6.99, 51.3], [2.31, 6.99, 51.31], [2.31, 6.99, 48.79], [2.31, 4.66, 48.79], [-0.02, 2.33, 46.3], [2.31, 6.99, 46.3], [2.31, 6.99, 43.81], [-2.34, 4.66, 43.81], [-0.02, 6.99, 41.31], [2.31, 6.99, 41.31], [2.31, 6.99, 38.82], [2.31, 4.66, 38.82], [-0.02, 6.99, 36.32], [2.31, 6.99, 36.33], [2.31, 6.99, 33.8], [-2.34, 4.66, 33.78], [-0.04, 7.02, 31.23], [2.31, 6.99, 31.43], [2.31, 2.33, 53.76], [-0.02, 6.99, 53.69], [-0.02, 2.33, 51.3], [2.31, 2.33, 51.31], [2.31, 2.33, 48.79], [-2.34, 4.66, 48.79], [-0.02, 6.99, 46.3], [2.31, 2.33, 46.3], [2.31, 2.33, 43.81], [2.31, 4.66, 43.81], [-0.02, 2.33, 41.31], [2.31, 2.33, 41.31], [2.31, 2.33, 38.82], [-2.34, 4.66, 38.82], [-0.02, 2.33, 36.32], [2.31, 2.33, 36.33], [2.31, 2.33, 33.83], [2.3, 4.66, 33.78], [0.01, 2.3, 31.24], [2.31, 2.33, 31.5], [4.64, 4.66, 53.76], [-2.35, 4.66, 53.69], [2.31, 4.66, 51.3], [4.64, 4.66, 51.31], [4.64, 4.66, 48.79], [-0.02, 6.99, 48.79], [-2.35, 4.66, 46.3], [4.64, 4.66, 46.3], [4.64, 4.66, 43.81], [-0.02, 2.33, 43.81], [2.31, 4.66, 41.31], [4.64, 4.66, 41.31], [4.64, 4.66, 38.82], [-0.02, 6.99, 38.82], [2.31, 4.66, 36.32], [4.64, 4.66, 36.33], [4.64, 4.66, 33.82], [-0.02, 2.34, 33.86], [2.33, 4.64, 31.39], [4.64, 4.66, 31.49]], "relaxed_positions_A": [[-2.33, 2.34, 6.72], [-0.0, 4.67, 7.26], [-2.54, 4.82, 8.26], [-0.05, 7.2, 8.02], [2.54, 4.49, 8.26], [0.05, 2.13, 8.02], [-0.0, 0.01, 9.93], [2.33, 2.33, 9.88], [0.0, 4.66, 9.83], [-2.33, 2.33, 9.68], [-0.04, 2.35, 11.43], [2.32, 4.68, 11.45], [0.04, 6.97, 11.43], [-2.32, 4.64, 11.45], [-2.33, 2.33, 13.07], [0.0, 4.65, 13.07], [2.33, 2.33, 13.07], [0.0, 0.0, 13.07], [-2.33, 4.65, 14.71], [0.0, 6.98, 14.71], [2.33, 4.65, 14.71], [0.0, 2.33, 14.71], [0.0, 0.0, 16.36], [2.33, 2.33, 16.36], [0.0, 4.65, 16.36], [-2.33, 2.33, 16.36], [0.0, 2.33, 18.0], [2.33, 4.65, 18.0], [0.0, 6.98, 18.0], [-2.33, 4.65, 18.0], [-2.33, 2.33, 19.65], [0.0, 4.65, 19.65], [2.33, 2.33, 19.65], [0.0, 0.0, 19.65], [-2.33, 4.65, 21.29], [0.0, 6.98, 21.29], [2.33, 4.65, 21.29], [0.0, 2.33, 21.29], [0.0, 0.0, 22.94], [2.33, 2.33, 22.94], [0.0, 4.65, 22.94], [-2.33, 2.33, 22.94], [-0.06, 2.4, 24.61], [2.28, 4.67, 24.57], [0.06, 6.91, 24.61], [-2.28, 4.64, 24.57], [2.32, 6.98, 26.33], [2.32, 2.33, 26.1], [-0.0, 4.65, 26.36], [-4.66, 4.66, 26.04], [-2.57, 4.78, 27.72], [-0.11, 7.07, 27.91], [2.57, 4.53, 27.72], [0.1, 2.24, 27.91], [-0.01, 4.66, 29.3], [2.32, 6.98, 29.18], [-0.01, 4.65, 53.85], [2.32, 4.65, 53.77], [-2.34, 4.65, 51.39], [-0.01, 4.66, 51.39], [-0.01, 4.66, 48.88], [-0.01, 2.33, 48.88], [2.32, 4.66, 46.39], [-0.01, 4.66, 46.39], [-0.01, 4.66, 43.89], [-0.01, 6.99, 43.89], [-2.34, 4.66, 41.4], [-0.01, 4.66, 41.4], [-0.01, 4.66, 38.91], [-0.01, 2.33, 38.91], [-2.34, 4.66, 36.41], [-0.01, 4.66, 36.41], [-0.01, 4.66, 33.91], [-0.0, 6.97, 33.95], [-2.36, 4.68, 31.49], [-0.01, 4.66, 31.29], [2.32, 6.98, 53.85], [-0.01, 2.33, 53.77], [-0.01, 6.98, 51.39], [2.32, 6.99, 51.39], [2.32, 6.98, 48.88], [2.32, 4.66, 48.88], [-0.01, 2.33, 46.39], [2.32, 6.99, 46.39], [2.32, 6.98, 43.89], [-2.34, 4.66, 43.89], [-0.01, 6.98, 41.4], [2.32, 6.99, 41.4], [2.32, 6.98, 38.91], [2.32, 4.66, 38.91], [-0.01, 6.98, 36.41], [2.32, 6.99, 36.41], [2.32, 6.98, 33.89], [-2.33, 4.65, 33.84], [-0.04, 7.02, 31.3], [2.32, 6.98, 31.47], [2.32, 2.33, 53.85], [-0.01, 6.98, 53.77], [-0.01, 2.33, 51.39], [2.32, 2.33, 51.39], [2.32, 2.33, 48.88], [-2.34, 4.66, 48.88], [-0.01, 6.98, 46.39], [2.32, 2.33, 46.39], [2.32, 2.33, 43.89], [2.32, 4.66, 43.89], [-0.01, 2.33, 41.4], [2.32, 2.33, 41.4], [2.32, 2.33, 38.91], [-2.34, 4.66, 38.91], [-0.01, 2.33, 36.41], [2.32, 2.33, 36.41], [2.32, 2.33, 33.91], [2.31, 4.66, 33.84], [0.02, 2.29, 31.3], [2.32, 2.33, 31.58], [4.64, 4.65, 53.85], [-2.34, 4.65, 53.77], [2.32, 4.65, 51.39], [4.64, 4.66, 51.39], [4.64, 4.66, 48.88], [-0.01, 6.99, 48.88], [-2.34, 4.66, 46.39], [4.64, 4.66, 46.39], [4.64, 4.66, 43.89], [-0.01, 2.33, 43.89], [2.32, 4.66, 41.4], [4.64, 4.66, 41.4], [4.64, 4.66, 38.91], [-0.01, 6.99, 38.91], [2.32, 4.66, 36.41], [4.64, 4.66, 36.41], [4.64, 4.66, 33.91], [-0.02, 2.34, 33.95], [2.34, 4.63, 31.49], [4.64, 4.66, 31.56]], "largest_force_eV_per_A": 0.027}, "notes_on_the_results": {"warnings": ["Li₂AgSb's bare levels, and so the dipole, are those of its partly filled plane, and may be far from a real surface's. So may the line-up, where the crystals hardly bond.", "In the slab of YN, the elements' potentials have shifted from the bulk's by amounts that differ by 0.44 eV, and their mean places its edges."]}, "run_times": ["structure search with the learned potential PET-MAD and D3 (136 atoms): 152 s on 16 vCPUs (Intel Xeon).", "r²SCAN+rVV10 potentials and edges of a bulk crystal in our DFT code, 2 runs (2 to 4 atoms): 4 to 6 s each on 16 vCPUs (AMD EPYC).", "HSE06 band edges of a bulk crystal in our DFT code, 2 runs (2 to 4 atoms): 5 to 9 s each on 16 vCPUs (AMD EPYC).", "r²SCAN+rVV10 relaxation of a slab in our DFT code, 3 runs (56 to 136 atoms): 68 to 1,910 s each on 16 vCPUs (AMD EPYC, Intel Xeon).", "r²SCAN+rVV10 single point of a slab in our DFT code, 3 runs (56 to 136 atoms): 39 to 490 s each on 16 vCPUs (AMD EPYC, Intel Xeon)."]}